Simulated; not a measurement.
{"material": "amorphous As₁₆Si₇Se₇₇", "family": "chalcogenide glasses", "design": {"Ge": 0, "As": 16, "Sb": 0, "Si": 7, "Ga": 0, "chalcogens": {"Se": 100}}, "nominal_atomic_percent": {"As": 16, "Si": 7, "Se": 77.0}, "method": "One small cell of this glass, which a learned potential quenched from the melt. r²SCAN-D3 in the DFT code relaxed the atoms without spin, in a cell whose volume the potential had set, and HSE06 was run on the result. A gap lies between a cell's highest filled and lowest empty levels at Γ. The gap without tail states leaves about four orbitals per hundred atoms out of each band. The formation energy is from the elements' crystals, with no correction. The quench is many orders of magnitude faster than any real melt's, and the glass has no hydrogen or pores, so a deposited film may be denser or lighter. This composition may crystallise or unmix when it is really melted. In tests r²SCAN-D3 lowered the potential's resting cells by 20 to 75 meV/atom, so the potential's structures are approximate.", "check_against_measurements": "None of these values has been checked against measurements.", "atoms_in_the_cell": {"As": 12, "Se": 61, "Si": 6}, "shows_crystalline_order": false, "formation_energy_ev_per_atom": -0.066, "r2scan_gap_ev": 1.124, "r2scan_gap_without_tail_states_ev": 1.78, "hse06_gap_ev": 1.688, "hse06_gap_without_tail_states_ev": 2.383, "relaxation": {"converged": true, "steps": 53, "energy_change_ev": -3.728, "largest_force_left_ev_per_angstrom": 0.051}, "structure_from_the_learned_potential": {"cubic_cell_side_angstrom": 13.522, "positions_angstrom": {"As": [[1.363, 9.523, 12.316], [3.421, 5.504, 5.175], [1.786, 0.484, 3.703], [9.433, 13.084, 11.628], [6.491, 8.923, 5.276], [8.79, 10.137, 2.728], [6.605, 4.604, 12.361], [3.683, 3.91, 9.966], [6.567, 5.065, 6.633], [9.096, 9.037, 7.63], [9.323, 2.621, 6.58], [4.112, 0.55, 6.652]], "Se": [[12.762, 9.681, 8.88], [9.092, 10.059, 0.32], [4.147, 0.544, 4.254], [11.904, 2.367, 13.067], [3.388, 4.34, 3.046], [3.194, 0.458, 10.137], [11.764, 2.057, 9.497], [0.428, 7.308, 11.893], [6.767, 13.176, 8.929], [11.843, 0.593, 2.864], [9.429, 4.209, 8.42], [2.693, 4.252, 12.165], [4.511, 3.809, 6.506], [7.013, 7.278, 1.413], [11.872, 6.472, 3.833], [11.133, 10.362, 3.388], [4.245, 7.564, 12.337], [11.472, 3.192, 5.6], [12.909, 10.868, 12.698], [11.956, 5.491, 1.233], [2.222, 12.165, 9.014], [6.535, 0.375, 6.71], [7.123, 4.061, 8.774], [7.041, 7.939, 8.711], [1.648, 9.097, 1.164], [3.619, 11.728, 7.128], [12.35, 4.506, 12.183], [0.637, 12.597, 0.193], [4.433, 9.338, 10.787], [11.572, 6.955, 6.181], [8.888, 0.516, 9.429], [0.067, 10.219, 6.765], [2.774, 6.05, 9.172], [4.904, 10.555, 4.421], [1.548, 8.327, 4.169], [7.899, 10.605, 6.299], [7.926, 3.844, 5.056], [6.171, 1.045, 12.384], [7.884, 2.584, 12.824], [1.41, 11.612, 3.772], [4.11, 11.962, 1.067], [6.749, 9.496, 10.55], [12.65, 0.926, 11.364], [8.399, 12.53, 3.004], [5.285, 10.185, 2.117], [9.758, 4.73, 1.508], [10.563, 8.162, 0.403], [10.764, 13.002, 6.045], [9.86, 10.848, 10.801], [1.698, 8.555, 6.534], [2.112, 2.292, 9.113], [1.404, 5.22, 2.098], [5.174, 8.372, 7.222], [9.274, 7.339, 5.957], [8.487, 6.014, 11.777], [12.685, 4.159, 9.777], [11.265, 11.489, 9.032], [7.261, 12.468, 12.513], [0.75, 0.893, 5.864], [6.134, 5.1, 1.172], [1.159, 4.952, 5.776]], "Si": [[0.595, 6.227, 3.999], [10.523, 12.509, 3.82], [1.959, 11.314, 1.579], [12.119, 1.062, 5.087], [2.483, 6.398, 11.407], [8.934, 6.569, 0.417]]}}, "structure_relaxed_by_dft": {"cubic_cell_side_angstrom": 13.522, "positions_angstrom": {"As": [[1.511, 9.625, 12.284], [3.605, 5.244, 4.818], [1.995, 0.628, 3.427], [8.842, 13.443, 11.662], [6.634, 8.633, 5.137], [9.164, 10.32, 2.846], [6.43, 4.386, 13.203], [3.824, 3.852, 10.438], [6.702, 4.675, 6.01], [9.181, 8.086, 7.576], [9.635, 2.452, 6.833], [4.255, 0.271, 6.499]], "Se": [[12.225, 9.915, 9.315], [8.959, 10.033, 0.397], [4.301, 0.396, 4.075], [10.662, 2.749, 11.992], [3.03, 4.058, 2.797], [4.184, 0.442, 9.929], [12.301, 1.595, 9.054], [0.527, 7.652, 11.307], [7.193, 12.598, 8.466], [11.944, 1.153, 2.791], [9.358, 4.247, 8.442], [2.539, 4.479, 12.439], [4.523, 3.611, 6.294], [7.112, 7.676, 1.276], [12.333, 7.147, 3.335], [11.543, 10.729, 3.015], [4.169, 7.597, 12.418], [11.729, 3.336, 5.977], [13.485, 11.405, 11.749], [12.005, 5.378, 1.757], [2.933, 12.142, 9.246], [6.725, 0.113, 6.449], [7.033, 4.042, 8.311], [6.24, 7.381, 8.691], [0.757, 9.271, 1.057], [3.818, 11.483, 7.057], [12.34, 4.334, 11.508], [1.21, 12.784, 13.322], [4.327, 9.525, 11.003], [11.276, 7.664, 6.483], [8.113, 0.956, 9.688], [0.575, 10.424, 7.98], [2.883, 5.724, 9.227], [5.433, 10.604, 4.409], [1.725, 8.728, 4.866], [8.1, 9.98, 6.461], [8.187, 3.118, 4.958], [5.591, 1.024, 13.074], [6.949, 2.395, 0.949], [1.214, 11.858, 3.613], [3.988, 11.135, 1.107], [6.426, 9.321, 10.01], [12.199, 1.055, 11.282], [8.674, 12.688, 3.026], [4.277, 9.432, 2.686], [9.71, 5.092, 2.182], [10.522, 8.272, 0.168], [11.245, 13.133, 5.849], [9.393, 11.129, 10.901], [1.098, 8.288, 7.138], [2.498, 2.12, 9.476], [2.183, 6.177, 2.113], [4.956, 7.925, 6.831], [9.268, 6.65, 5.667], [8.429, 5.398, 12.23], [12.562, 4.051, 9.22], [10.251, 11.254, 8.74], [6.777, 12.58, 12.659], [1.126, 1.336, 5.551], [6.34, 5.493, 1.843], [1.311, 5.223, 5.652]], "Si": [[0.93, 6.746, 4.004], [10.87, 12.81, 3.606], [1.721, 11.287, 1.473], [12.421, 1.385, 5.02], [2.501, 6.476, 11.334], [8.992, 6.598, 0.589]]}}, "run_times": ["a learned potential's quench at 0.5 K/ps in LAMMPS, 4 melts to a run, 4 runs (400 atoms): 6,930 to 7,084 s each on 4 vCPUs (AMD EPYC).", "a learned potential's quench of 6 small cells in LAMMPS (79 atoms): 259 s on 4 vCPUs (AMD EPYC).", "r²SCAN-D3 relaxation, 6 runs (78 to 82 atoms): 309 to 1,074 s each on 16 vCPUs (AMD EPYC, Intel Xeon).", "r²SCAN-D3 single point, 6 runs (78 to 82 atoms): 10 to 20 s each on 16 vCPUs (AMD EPYC, Intel Xeon).", "HSE06 single point, 6 runs (78 to 82 atoms): 30 to 69 s each on 16 vCPUs (AMD EPYC, Intel Xeon)."]}